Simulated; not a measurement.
{"series": "Ordered monolayers: O–H* + R–SiMe₂(NMe₂) → O–SiMe₂R* + HNMe₂; hydroxylated α-Al₂O₃(0001), with 15.3 bridging OH per nm²; 2.56 molecules per nm²", "what_changes": "the tail", "about": "These values are gathered from the members' own records, and the series may have further members that aren't given here. A pair of members is compared in the methods that have both. The methods disagree on it if two put it in opposite orders, each by more than any stated margin, and it's otherwise too close to tell if one is within that margin. Signs are counted likewise. A percentage is null where the mean size is within the margin. Agreement between methods doesn't show that they're right.", "quantities": [{"quantity": "the energy of the equation, per molecule, in eV", "methods_and_checks": ["Plane-wave PAW DFT in VASP 6.6.1, at 0 K with no vibrations. rev-vdW-DF2 relaxed the structures, and r²SCAN+rVV10, optB88-vdW and BEEF-vdW are single points on those. These calculations missed our marks against measured monolayers, as their changes of work function are off by 69 to 87%, mostly too negative, and their energies are unchecked. A second, harder search of 55 random layers found a packing over 0.1 eV lower for 3 of them, by up to 0.3 eV (16%). It moved their changes of work function, which depend strongly on the packing, by about 0.14 eV (12%) on average, and by up to 1.6 eV."], "members": [{"member": "R = ethyl", "rev-vdW-DF2": -0.58, "r²SCAN+rVV10": -0.65, "optB88-vdW": -0.76, "BEEF-vdW": -0.29}, {"member": "R = butyl", "rev-vdW-DF2": -0.63, "r²SCAN+rVV10": -0.69, "optB88-vdW": -0.86, "BEEF-vdW": -0.32}, {"member": "R = 1H,1H,2H,2H-perfluorohexyl", "rev-vdW-DF2": -0.68, "r²SCAN+rVV10": -0.79, "optB88-vdW": -1.04, "BEEF-vdW": -0.43}, {"member": "R = pentafluorophenyl", "note": "This layer is overcrowded: in rev-vdW-DF2 that of 2.04 per nm², at -0.50 eV a molecule, is lower even per area.", "rev-vdW-DF2": -0.2, "r²SCAN+rVV10": -0.34, "optB88-vdW": -0.5, "BEEF-vdW": 0.13}, {"member": "R = phenyl", "note": "This layer is overcrowded: in rev-vdW-DF2 that of 2.04 per nm², at -0.69 eV a molecule, is lower even per area.", "rev-vdW-DF2": -0.36, "r²SCAN+rVV10": -0.44, "optB88-vdW": -0.6, "BEEF-vdW": 0.07}, {"member": "R = octyl", "rev-vdW-DF2": -0.77, "r²SCAN+rVV10": -0.84, "optB88-vdW": -1.09, "BEEF-vdW": -0.42}, {"member": "R = 1H,1H,2H,2H-perfluorodecyl", "rev-vdW-DF2": -0.93, "r²SCAN+rVV10": -1.13, "optB88-vdW": -1.49, "BEEF-vdW": -0.8}, {"member": "R = 11-aminoundecyl", "rev-vdW-DF2": -1.01, "r²SCAN+rVV10": -1.05, "optB88-vdW": -1.49, "BEEF-vdW": -0.66}, {"member": "R = 11-hydroxyundecyl", "rev-vdW-DF2": -1.12, "r²SCAN+rVV10": -1.16, "optB88-vdW": -1.61, "BEEF-vdW": -0.7}, {"member": "R = undec-10-enyl", "rev-vdW-DF2": -0.94, "r²SCAN+rVV10": -0.97, "optB88-vdW": -1.37, "BEEF-vdW": -0.65}, {"member": "R = undecyl", "rev-vdW-DF2": -1.04, "r²SCAN+rVV10": -1.08, "optB88-vdW": -1.51, "BEEF-vdW": -0.71}, {"member": "R = 12,12,12-trifluorododecyl", "rev-vdW-DF2": -1.13, "r²SCAN+rVV10": -1.19, "optB88-vdW": -1.65, "BEEF-vdW": -0.78}, {"member": "R = biphenyl-4-yl", "note": "This layer is overcrowded: in rev-vdW-DF2 that of 2.04 per nm², at -0.88 eV a molecule, is lower even per area.", "rev-vdW-DF2": -0.66, "r²SCAN+rVV10": -0.76, "optB88-vdW": -1.04, "BEEF-vdW": -0.18}, {"member": "R = octadecyl", "rev-vdW-DF2": -1.6, "r²SCAN+rVV10": -1.63, "optB88-vdW": -2.29, "BEEF-vdW": -1.17}], "agreement": {"margin": 0.1, "all methods": {"on_each_member's_sign": {"agree": 12, "disagree": 1, "too_close_to_tell": 1}, "on_each_pair's_order": {"agree": 68, "disagree": 2, "too_close_to_tell": 21}}, "r²SCAN+rVV10 against rev-vdW-DF2": {"on_each_member's_sign": {"agree": 14, "disagree": 0}, "on_each_pair's_order": {"agree": 71, "disagree": 0, "too_close_to_tell": 20}, "mean_difference": -0.0764, "mean_absolute_difference_as_percent_of_the_mean_size": 9.2, "mean_absolute_difference_in_changes_between_members_as_percent_of_their_mean_size": 12.7}, "optB88-vdW against rev-vdW-DF2": {"on_each_member's_sign": {"agree": 14, "disagree": 0}, "on_each_pair's_order": {"agree": 73, "disagree": 0, "too_close_to_tell": 18}, "mean_difference": -0.404, "mean_absolute_difference_as_percent_of_the_mean_size": 48.5, "mean_absolute_difference_in_changes_between_members_as_percent_of_their_mean_size": 41.2}, "BEEF-vdW against rev-vdW-DF2": {"on_each_member's_sign": {"agree": 12, "disagree": 1, "too_close_to_tell": 1}, "on_each_pair's_order": {"agree": 69, "disagree": 0, "too_close_to_tell": 22}, "mean_difference": 0.339, "mean_absolute_difference_as_percent_of_the_mean_size": 40.7, "mean_absolute_difference_in_changes_between_members_as_percent_of_their_mean_size": 24.2}}}, {"quantity": "the change of work function, in eV", "methods_and_checks": ["Plane-wave PAW DFT in VASP 6.6.1, at 0 K with no vibrations. rev-vdW-DF2 relaxed the structures, and r²SCAN+rVV10, optB88-vdW and BEEF-vdW are single points on those. These calculations missed our marks against measured monolayers, as their changes of work function are off by 69 to 87%, mostly too negative, and their energies are unchecked. A second, harder search of 55 random layers found a packing over 0.1 eV lower for 3 of them, by up to 0.3 eV (16%). It moved their changes of work function, which depend strongly on the packing, by about 0.14 eV (12%) on average, and by up to 1.6 eV."], "members": [{"member": "R = ethyl", "rev-vdW-DF2": 0.33, "r²SCAN+rVV10": 0.38, "optB88-vdW": 0.34, "BEEF-vdW": 0.36}, {"member": "R = butyl", "rev-vdW-DF2": 0.32, "r²SCAN+rVV10": 0.37, "optB88-vdW": 0.33, "BEEF-vdW": 0.36}, {"member": "R = 1H,1H,2H,2H-perfluorohexyl", "rev-vdW-DF2": 1.19, "r²SCAN+rVV10": 1.26, "optB88-vdW": 1.2, "BEEF-vdW": 1.24}, {"member": "R = pentafluorophenyl", "note": "This layer is overcrowded: in rev-vdW-DF2 that of 2.04 per nm², at -0.50 eV a molecule, is lower even per area.", "rev-vdW-DF2": 1.49, "r²SCAN+rVV10": 1.52, "optB88-vdW": 1.51, "BEEF-vdW": 1.55}, {"member": "R = phenyl", "note": "This layer is overcrowded: in rev-vdW-DF2 that of 2.04 per nm², at -0.69 eV a molecule, is lower even per area.", "rev-vdW-DF2": 0.21, "r²SCAN+rVV10": 0.25, "optB88-vdW": 0.22, "BEEF-vdW": 0.25}, {"member": "R = octyl", "rev-vdW-DF2": 0.32, "r²SCAN+rVV10": 0.37, "optB88-vdW": 0.33, "BEEF-vdW": 0.36}, {"member": "R = 1H,1H,2H,2H-perfluorodecyl", "rev-vdW-DF2": 1.17, "r²SCAN+rVV10": 1.24, "optB88-vdW": 1.19, "BEEF-vdW": 1.22}, {"member": "R = 11-aminoundecyl", "rev-vdW-DF2": 0.49, "r²SCAN+rVV10": 0.54, "optB88-vdW": 0.5, "BEEF-vdW": 0.52}, {"member": "R = 11-hydroxyundecyl", "rev-vdW-DF2": -0.39, "r²SCAN+rVV10": -0.34, "optB88-vdW": -0.38, "BEEF-vdW": -0.35}, {"member": "R = undec-10-enyl", "rev-vdW-DF2": 0.41, "r²SCAN+rVV10": 0.47, "optB88-vdW": 0.42, "BEEF-vdW": 0.46}, {"member": "R = undecyl", "rev-vdW-DF2": 0.26, "r²SCAN+rVV10": 0.32, "optB88-vdW": 0.27, "BEEF-vdW": 0.3}, {"member": "R = 12,12,12-trifluorododecyl", "rev-vdW-DF2": 1.74, "r²SCAN+rVV10": 1.81, "optB88-vdW": 1.76, "BEEF-vdW": 1.78}, {"member": "R = biphenyl-4-yl", "note": "This layer is overcrowded: in rev-vdW-DF2 that of 2.04 per nm², at -0.88 eV a molecule, is lower even per area.", "rev-vdW-DF2": 0.35, "r²SCAN+rVV10": 0.39, "optB88-vdW": 0.36, "BEEF-vdW": 0.39}, {"member": "R = octadecyl", "rev-vdW-DF2": 0.36, "r²SCAN+rVV10": 0.41, "optB88-vdW": 0.36, "BEEF-vdW": 0.4}], "agreement": {"margin": 0.3, "all methods": {"on_each_member's_sign": {"agree": 12, "disagree": 0, "too_close_to_tell": 2}, "on_each_pair's_order": {"agree": 51, "disagree": 0, "too_close_to_tell": 40}}, "r²SCAN+rVV10 against rev-vdW-DF2": {"on_each_member's_sign": {"agree": 12, "disagree": 0, "too_close_to_tell": 2}, "on_each_pair's_order": {"agree": 51, "disagree": 0, "too_close_to_tell": 40}, "mean_difference": 0.0529, "mean_absolute_difference_as_percent_of_the_mean_size": 8.2, "mean_absolute_difference_in_changes_between_members_as_percent_of_their_mean_size": 2.2}, "optB88-vdW against rev-vdW-DF2": {"on_each_member's_sign": {"agree": 12, "disagree": 0, "too_close_to_tell": 2}, "on_each_pair's_order": {"agree": 52, "disagree": 0, "too_close_to_tell": 39}, "mean_difference": 0.0114, "mean_absolute_difference_as_percent_of_the_mean_size": 1.8, "mean_absolute_difference_in_changes_between_members_as_percent_of_their_mean_size": 0.8}, "BEEF-vdW against rev-vdW-DF2": {"on_each_member's_sign": {"agree": 12, "disagree": 0, "too_close_to_tell": 2}, "on_each_pair's_order": {"agree": 52, "disagree": 0, "too_close_to_tell": 39}, "mean_difference": 0.0421, "mean_absolute_difference_as_percent_of_the_mean_size": 6.5, "mean_absolute_difference_in_changes_between_members_as_percent_of_their_mean_size": 1.3}}}]}